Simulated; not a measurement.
{"material": "Pnma NiSi(011) on F-43m CdTe(100)", "family": "metals on semiconductors and insulators", "design": {"substrate": "CdTe", "film": "NiSi", "fit": 1}, "method": "One abrupt interface between two stoichiometric slabs in vacuum, at 0 K, with the film strained to the substrate. Indices are on the axes of each space group's standard setting. Each crystal was relaxed beforehand in r²SCAN+rVV10 in VASP. The learned potential PET-MAD ranked its faces and endings, and with D3 chose the arrangement, and but for magnetic metals and some other magnets set the film's thinning and inner displacements and each slab's far face, which DFT holds as they are. r²SCAN+rVV10 in our DFT code (PAW, 480 eV, dipole correction) relaxed up to 6 Å on each side of the interface, and the same atoms of each slab alone, for up to three pairs of endings. The values are those of the pair with the highest work of separation less the cost of its two cuts, which is the potential's less what the bare slabs gain in DFT. Band edges are those of the unstrained bulk crystals in HSE06, plus any spin–orbit shift from r²SCAN in VASP, lined up by the atoms' potentials in each slab's middle, and followed to the interface along any field there.", "check_against_measurements": {"summary": "The barriers were compared with published measurements on 249 pairs, whatever face was measured and with a pair's two barriers related by its measured gap, and were 0.45 eV off for electrons and 0.53 for holes (root mean square), with the largest misses on wide gaps. Their differences between two substrates under one metal beat predicting none, though for electrons only narrowly without the gaps of over 5 eV, but those between two metals on one substrate didn't: they were 0.44 eV off against 0.38, though 70% of those measured at 0.2 eV or more had the right sign. The works were compared with those of 62 pairs, mostly from liquid drops on ceramics or glass and then raised by 28% (the median by which the solid metals' calculated surface energies exceed their liquids' measured surface tensions), and were 0.76 J/m² too high on average, most of all on nitrides, SiC and diamond, and their differences were worse than predicting none (1.04 against 0.54 J/m²). The dipole is unchecked. Where two metals' barriers were calculated to differ by 0.65 eV or more, the measured difference was typically a third of that, so a ranking of metals is the calculation's, and may not hold in real contacts. The 25 electron barriers that were calculated at 0.6 eV or less, with 1.5 eV or more for holes, were 0.5 eV too low on average. About a fifth of the library was added after this comparison: most of its magnets, ordered alloys and semimetals, every crystal of over 24 atoms, and those with Pr, Nd or a noble gas. Eleven electron barriers with those metals, seven of them Cr's, were then 0.77 eV off, or 0.43 without Cr on BN, which was 2.2 eV too low. Three more were stopped unfinished.", "properties": {"electron barrier": {"bar": "missed, with an error in a change of substrate of 0.63 eV, against a bar of 0.40 and 1.31 for predicting no change", "least_change_taken_as_resolved": "0.65 eV"}, "hole barrier": {"bar": "missed, with an error in a change of substrate of 0.80 eV, against a bar of 0.40 and 1.71 for predicting no change", "least_change_taken_as_resolved": "0.8 eV"}}, "failed": {"a barrier's change between two metals on one substrate": "an error of 0.44 eV, against a bar of 0.40 and 0.38 for predicting no change", "work of separation": "an error in a change of 1.04 J/m², against a bar of 0.45 and 0.54 for predicting no change"}}, "known_limit": "Against measurements of liquid metals on crystals with a gap, this method's works of separation did worse than predicting no change. They are those of ideal, clean faces, and can be many times the measured ones, above all on diamond, SiC and nitrides. Our DFT code often warns that a k-mesh, which is shifted off Γ, lacks the crystal's symmetry. For 107 bulk crystals with that warning, the HSE06 gaps were within 0.1 eV of VASP's. Its effect on the slabs is untested.", "warnings": ["Nothing tests how far the two crystals would react in time, or whether this interface could be grown. Other faces, endings or oxygen contents can give very different values."], "caution": "Some of these results are doubtful; see the notes after them.", "substrate": {"formula": "CdTe", "space_group": "F-43m", "lattice_lengths_A": [6.527, 6.527, 6.527], "face": "(100)", "cells_in_the_ending": 2, "outer_planes_before_relaxing": "Te, Cd₂ at 1.6 Å", "on_the_relaxed_bare_face": "each element's outermost atom lies at a depth of 0.0 Å for Te and 2.1 Å for Cd", "hse06_gap_eV": 1.29, "r2scan_rvv10_gap_without_spin_orbit_coupling_eV": 1.17, "spin_orbit_coupling_included": true, "bare_ionisation_energy_eV": 6.25, "bare_electron_affinity_eV": 4.96}, "film": {"formula": "NiSi", "space_group": "Pnma", "lattice_lengths_A": [5.109, 3.329, 5.567], "face": "(011)", "cells_in_the_ending": 1, "outer_planes_before_relaxing": "Si₂, Ni₂ at 0.8 Å, Ni₂ at 1.1 Å, Si₂ at 1.9 Å", "on_the_relaxed_bare_face": "each element's outermost atom lies at a depth of 0.0 Å for Si and 0.8 Å for Ni", "note": "The lattice lengths are the unstrained crystal's, and the bare levels the strained film's.", "bare_work_function_eV": 4.86}, "fit": "4 cells of NiSi(011) on 6 of CdTe(100), with [01-1] along [001], in 127.8 Å² and 244 atoms; the film is strained by +0.6% and −4.2% in the plane and +2.3% along its normal", "values": {"electron_barrier_eV": 0.67, "hole_barrier_eV": 0.63, "work_of_separation_J_per_m2": 1.16, "shortest_distance_across_A": 2.52, "interface_dipole_eV": -0.77}, "standard_errors": {"work_of_separation_J_per_m2": 0.14, "electron_barrier_eV": 0.13, "hole_barrier_eV": 0.13, "interface_dipole_eV": 0.6, "shortest_distance_across_A": 0.02}, "definitions": {"electron_barrier_eV": "The substrate's conduction edge less the Fermi level.", "hole_barrier_eV": "The Fermi level less the substrate's valence edge.", "work_of_separation_J_per_m2": "The energy to part the interface into two relaxed slabs, with the film still strained.", "shortest_distance_across_A": "The shortest distance between an atom of the substrate and one of the film.", "interface_dipole_eV": "How far joining raises the film's levels against the substrate's, from where a common vacuum level puts them.", "standard_errors": "Rough allowances for tied endings, a field in a slab, charge in r²SCAN's bands or a semimetal's gap on the k-mesh. They aren't statistical, and leave out the method's own error."}, "search": ["the learned potential PET-MAD, with D3's dispersion, relaxed 32 placings of 2 pairs of endings, and has a work of separation of 1.19 J/m² for this one", "CdTe(100) is made neutral by a partly filled outer plane, and ends, before relaxing and in 2 cells of its face, in Te, Cd₂ at 1.6 Å", "NiSi ends, before relaxing and in one cell of its face, in Si₂, Ni₂ at 0.8 Å, Ni₂ at 1.1 Å, Si₂ at 1.9 Å"], "other_endings": ["in the same DFT with CdTe ending in Cd, Te₂ at 1.6 Å, which ranks 0.03 J/m² behind: electron barrier 0.41 eV, hole barrier 0.88 eV, dipole +0.44 eV and work of separation 0.89 J/m², with a bare ionisation energy of 5.30 eV for CdTe and Si–Te nearest across (its joined cell's furthest atom, of Cd, moved 2.16 Å; less sure, for a rearranged joined cell and a rearranged bare slab)", "another pair of endings ties with the first, in this ranking or in the potential's alone, so its values could have come first"], "bonding": "shortest distance across 2.52 Å (Si–Te, the film's atom first); contacts within 1.17 times their covalent radii and 0.7 Å of both atoms' shortest: Si–Te 2.3 per nm² at 2.52–2.68 Å, Si–Cd 4.7 per nm² at 2.54–2.86 Å, Ni–Te 3.9 per nm² at 2.57–2.74 Å, Ni–Cd 2.3 per nm² at 2.64–2.87 Å", "structure": {"cell_A": [[4.615, 4.615, 0.0], [-13.846, 13.846, 0.0], [0.0, 0.0, 50.4]], "symbols": "Te Cd Cd Te Te Cd Cd Te Te Cd Cd Te Te Cd Cd Te Te Cd Cd Te Te Cd Cd Te Te Cd Cd Te Te Cd Cd Te Te Cd Cd Te Te Cd Cd Te Te Cd Cd Te Te Cd Cd Te Te Cd Cd Te Te Cd Cd Te Te Cd Cd Te Te Cd Cd Te Te Cd Cd Te Te Cd Cd Te Te Cd Cd Te Te Cd Cd Te Te Cd Cd Te Si Si Ni Ni Ni Ni Si Si Si Si Ni Ni Ni Ni Si Si Si Si Ni Ni Ni Ni Si Si Si Si Ni Ni Ni Ni Si Si Si Si Ni Ni Ni Ni Si Si Si Si Ni Ni Ni Ni Si Si Si Si Ni Ni Ni Ni Si Si Si Si Ni Ni Ni Ni Si Si Si Si Ni Ni Ni Ni Si Si Si Si Ni Ni Ni Ni Si Si Si Si Ni Ni Ni Ni Si Si Si Si Ni Ni Ni Ni Si Si Si Si Ni Ni Ni Ni Si Si Si Si Ni Ni Ni Ni Si Si Si Si Ni Ni Ni Ni Si Si Si Si Ni Ni Ni Ni Si Si Si Si Ni Ni Ni Ni Si Si Si Si Ni Ni Ni Ni Si Si Si Si Ni Ni Ni Ni Si Si Si Si Ni Ni Ni Ni Si Si", "substrate_atoms": 84, "positions_from_the_learned_potential_A": [[-0.02, 2.3, 6.53], [-4.61, 5.21, 8.6], [0.01, 4.02, 8.6], [2.31, 4.62, 10.13], [-2.3, 4.62, 10.12], [-2.28, 6.93, 11.77], [2.29, 6.94, 11.78], [0.0, 2.31, 13.4], [-0.0, 6.92, 13.4], [-0.0, 0.0, 15.03], [-0.0, 4.62, 15.03], [2.31, 4.62, 16.66], [-2.31, 4.62, 16.66], [-2.31, 6.92, 18.29], [-2.31, 2.31, 18.29], [-0.0, 2.31, 19.92], [-0.0, 6.92, 19.92], [-0.0, 0.0, 21.56], [-0.0, 4.62, 21.56], [2.31, 4.62, 23.19], [-2.31, 4.62, 23.19], [2.24, 2.31, 24.81], [2.26, 6.94, 24.79], [-0.07, 2.22, 26.35], [-0.04, 6.97, 26.46], [3.25, 3.52, 28.97], [0.28, 4.57, 27.87], [-2.45, 4.21, 29.05], [-4.64, 6.91, 6.53], [-9.23, 9.83, 8.6], [-4.6, 8.64, 8.6], [-2.31, 9.24, 10.13], [-6.92, 9.24, 10.12], [-6.9, 11.54, 11.77], [-2.33, 11.55, 11.78], [-4.62, 6.92, 13.4], [-4.62, 11.54, 13.4], [-4.62, 4.62, 15.03], [-4.62, 9.23, 15.03], [-2.31, 9.23, 16.66], [-6.92, 9.23, 16.66], [-6.92, 11.54, 18.29], [-6.92, 6.92, 18.29], [-4.62, 6.92, 19.92], [-4.62, 11.54, 19.92], [-4.62, 4.62, 21.56], [-4.62, 9.23, 21.56], [-2.31, 9.23, 23.19], [-6.92, 9.23, 23.19], [-2.25, 6.89, 24.74], [-6.82, 6.95, 24.84], [-4.45, 7.06, 26.42], [-4.45, 11.36, 26.56], [-0.54, 9.4, 27.9], [-3.54, 9.13, 28.51], [-6.41, 8.97, 28.8], [-9.25, 11.53, 6.53], [0.0, 0.59, 8.6], [-9.22, 13.25, 8.6], [-6.92, 13.85, 10.13], [-11.53, 13.85, 10.12], [-11.51, 16.16, 11.77], [-6.94, 16.17, 11.78], [-9.23, 11.54, 13.4], [-9.23, 16.15, 13.4], [-9.23, 9.23, 15.03], [-9.23, 13.85, 15.03], [-6.92, 13.85, 16.66], [-11.54, 13.85, 16.66], [2.31, 2.31, 18.29], [-11.54, 11.54, 18.29], [-9.23, 11.54, 19.92], [-9.23, 16.15, 19.92], [-9.23, 9.23, 21.56], [-9.23, 13.85, 21.56], [-6.92, 13.85, 23.19], [-11.54, 13.85, 23.19], [-6.75, 11.51, 24.86], [-7.1, 16.18, 24.84], [-9.27, 11.47, 26.32], [-9.4, 16.13, 26.6], [-4.69, 13.81, 27.94], [-9.44, 13.64, 28.01], [-12.76, 14.61, 29.1], [-5.36, 9.3, 43.86], [-2.45, 11.01, 43.87], [-4.56, 11.28, 43.11], [-8.55, 10.66, 43.11], [-7.23, 8.47, 42.86], [-3.29, 9.14, 42.86], [-6.53, 10.51, 42.08], [-4.7, 13.3, 42.08], [-4.1, 10.41, 41.08], [-5.96, 7.65, 41.08], [-3.42, 12.45, 40.26], [-7.38, 11.79, 40.27], [-6.04, 9.69, 39.94], [-2.06, 10.33, 39.94], [-5.33, 11.71, 39.13], [-8.12, 9.88, 39.12], [-2.88, 11.67, 38.19], [-4.7, 8.87, 38.19], [-6.78, 9.08, 37.37], [-6.14, 13.04, 37.37], [-4.8, 10.92, 37.04], [-5.44, 6.95, 37.03], [-4.09, 12.94, 36.21], [-6.89, 11.12, 36.21], [-6.24, 8.28, 35.27], [-3.44, 10.1, 35.28], [-5.53, 10.3, 34.46], [-9.51, 9.68, 34.46], [-3.54, 12.14, 34.15], [-4.19, 8.19, 34.12], [-7.46, 9.56, 33.34], [-5.63, 12.35, 33.36], [-5.08, 9.47, 32.32], [-2.27, 11.29, 32.28], [-4.39, 11.53, 31.57], [-8.33, 10.86, 31.64], [-7.07, 8.71, 31.3], [-3.06, 9.34, 31.32], [-6.31, 10.76, 30.57], [-4.57, 13.64, 30.48], [-8.82, 12.76, 43.86], [-5.91, 14.48, 43.87], [-8.02, 14.74, 43.11], [-12.01, 14.12, 43.11], [-10.69, 11.93, 42.86], [-6.75, 12.6, 42.86], [-9.99, 13.98, 42.08], [-8.16, 16.76, 42.08], [-7.56, 13.87, 41.08], [-9.42, 11.11, 41.08], [-6.88, 15.91, 40.26], [-10.84, 15.25, 40.27], [-9.5, 13.15, 39.94], [-5.53, 13.79, 39.94], [-8.79, 15.17, 39.13], [-11.58, 13.34, 39.12], [-6.34, 15.13, 38.19], [-8.16, 12.34, 38.19], [-10.24, 12.54, 37.37], [-9.6, 16.51, 37.37], [-8.26, 14.38, 37.04], [-8.91, 10.41, 37.03], [-7.55, 16.4, 36.21], [-10.35, 14.58, 36.21], [-9.71, 11.76, 35.29], [-6.92, 13.58, 35.28], [-9.0, 13.79, 34.47], [-12.97, 13.15, 34.49], [-7.0, 15.64, 34.14], [-7.66, 11.67, 34.14], [-10.95, 13.07, 33.35], [-9.08, 15.84, 33.36], [-8.56, 12.97, 32.35], [-5.74, 14.74, 32.35], [-7.82, 15.0, 31.59], [-11.72, 14.36, 31.55], [-10.49, 12.17, 31.36], [-6.53, 12.81, 31.34], [-9.65, 14.16, 30.47], [-7.94, 17.03, 30.55], [1.57, 2.38, 43.86], [-9.37, 17.94, 43.87], [2.37, 4.36, 43.11], [-1.63, 3.74, 43.11], [-0.3, 1.54, 42.86], [-10.21, 16.07, 42.86], [0.4, 3.59, 42.08], [2.22, 6.38, 42.08], [2.82, 3.49, 41.08], [-12.88, 14.57, 41.08], [3.5, 5.53, 40.26], [-0.45, 4.87, 40.27], [0.88, 2.76, 39.94], [-8.99, 17.25, 39.94], [1.59, 4.78, 39.13], [-1.2, 2.96, 39.12], [4.05, 4.75, 38.19], [-11.62, 15.8, 38.19], [0.14, 2.15, 37.37], [0.78, 6.12, 37.37], [2.12, 3.99, 37.04], [-12.37, 13.87, 37.03], [2.83, 6.02, 36.21], [0.04, 4.2, 36.21], [0.68, 1.39, 35.28], [-10.39, 17.05, 35.29], [1.38, 3.4, 34.45], [-2.57, 2.75, 34.46], [3.4, 5.25, 34.14], [-11.13, 15.15, 34.13], [-0.55, 2.65, 33.25], [1.33, 5.44, 33.35], [1.87, 2.62, 32.33], [-9.15, 18.28, 32.37], [2.62, 4.64, 31.52], [-1.31, 3.99, 31.5], [-0.02, 1.85, 31.16], [-9.93, 16.29, 31.33], [0.79, 3.9, 30.37], [2.42, 6.71, 30.53], [-1.89, 5.84, 43.86], [1.01, 7.55, 43.87], [-1.09, 7.82, 43.11], [-5.09, 7.2, 43.11], [-3.76, 5.01, 42.86], [0.18, 5.68, 42.86], [-3.06, 7.05, 42.08], [-1.24, 9.84, 42.08], [-0.64, 6.95, 41.08], [-2.49, 4.19, 41.08], [0.04, 8.99, 40.26], [-3.92, 8.33, 40.27], [-2.58, 6.23, 39.94], [1.4, 6.87, 39.94], [-1.87, 8.24, 39.13], [-4.66, 6.42, 39.12], [0.59, 8.21, 38.19], [-1.24, 5.41, 38.19], [-3.32, 5.62, 37.37], [-2.68, 9.58, 37.37], [-1.34, 7.45, 37.04], [-1.98, 3.49, 37.03], [-0.63, 9.48, 36.21], [-3.42, 7.66, 36.21], [-2.78, 4.83, 35.27], [0.0, 6.65, 35.27], [-2.08, 6.84, 34.44], [-6.03, 6.21, 34.42], [-0.07, 8.7, 34.15], [-0.73, 4.75, 34.1], [-4.03, 6.1, 33.23], [-2.16, 8.89, 33.33], [-1.6, 6.07, 32.32], [1.23, 7.92, 32.36], [-0.88, 8.09, 31.59], [-4.85, 7.39, 31.45], [-3.52, 5.3, 31.15], [0.46, 5.92, 31.36], [-2.71, 7.32, 30.42], [-1.1, 10.09, 30.39]], "relaxed_positions_A": [[-0.02, 2.3, 6.53], [-4.61, 5.21, 8.6], [0.01, 4.02, 8.6], [2.31, 4.62, 10.13], [-2.3, 4.62, 10.12], [-2.28, 6.93, 11.77], [2.29, 6.94, 11.78], [0.0, 2.31, 13.4], [0.0, 6.92, 13.4], [0.0, 0.0, 15.03], [0.0, 4.62, 15.03], [2.31, 4.62, 16.66], [-2.31, 4.62, 16.66], [-2.31, 6.92, 18.29], [-2.31, 2.31, 18.29], [0.0, 2.31, 19.92], [0.0, 6.92, 19.92], [0.0, 0.0, 21.56], [0.0, 4.62, 21.56], [2.31, 4.62, 23.19], [-2.31, 4.62, 23.19], [2.27, 2.31, 24.81], [2.24, 6.95, 24.78], [-0.07, 2.17, 26.33], [-0.03, 6.98, 26.48], [3.25, 3.46, 29.0], [0.24, 4.52, 27.82], [-2.46, 4.27, 29.07], [-4.64, 6.91, 6.53], [-9.23, 9.83, 8.6], [-4.6, 8.64, 8.6], [-2.31, 9.24, 10.13], [-6.92, 9.24, 10.12], [-6.9, 11.54, 11.77], [-2.33, 11.55, 11.78], [-4.62, 6.92, 13.4], [-4.62, 11.54, 13.4], [-4.62, 4.62, 15.03], [-4.62, 9.23, 15.03], [-2.31, 9.23, 16.66], [-6.92, 9.23, 16.66], [-6.92, 11.54, 18.29], [-6.92, 6.92, 18.29], [-4.62, 6.92, 19.92], [-4.62, 11.54, 19.92], [-4.62, 4.62, 21.56], [-4.62, 9.23, 21.56], [-2.31, 9.23, 23.19], [-6.92, 9.23, 23.19], [-2.22, 6.89, 24.74], [-6.84, 6.95, 24.84], [-4.44, 7.1, 26.38], [-4.47, 11.38, 26.55], [-0.54, 9.46, 27.87], [-3.5, 9.19, 28.53], [-6.36, 8.92, 28.84], [-9.25, 11.53, 6.53], [0.0, 0.59, 8.6], [-9.22, 13.25, 8.6], [-6.92, 13.85, 10.13], [-11.53, 13.85, 10.12], [-11.51, 16.16, 11.77], [-6.94, 16.17, 11.78], [-9.23, 11.54, 13.4], [-9.23, 16.15, 13.4], [-9.23, 9.23, 15.03], [-9.23, 13.85, 15.03], [-6.92, 13.85, 16.66], [-11.54, 13.85, 16.66], [2.31, 2.31, 18.29], [-11.54, 11.54, 18.29], [-9.23, 11.54, 19.92], [-9.23, 16.15, 19.92], [-9.23, 9.23, 21.56], [-9.23, 13.85, 21.56], [-6.92, 13.85, 23.19], [-11.54, 13.85, 23.19], [-6.75, 11.51, 24.84], [-7.06, 16.17, 24.82], [-9.24, 11.51, 26.31], [-9.36, 16.19, 26.57], [-4.62, 13.86, 27.94], [-9.43, 13.71, 27.99], [-12.7, 14.68, 29.12], [-5.37, 9.29, 43.91], [-2.46, 11.01, 43.91], [-4.57, 11.27, 43.16], [-8.57, 10.65, 43.16], [-7.24, 8.46, 42.91], [-3.3, 9.13, 42.91], [-6.54, 10.51, 42.13], [-4.71, 13.29, 42.13], [-4.11, 10.4, 41.13], [-5.97, 7.64, 41.13], [-3.43, 12.44, 40.31], [-7.39, 11.78, 40.32], [-6.05, 9.68, 39.99], [-2.08, 10.32, 39.99], [-5.34, 11.7, 39.17], [-8.14, 9.87, 39.17], [-2.89, 11.66, 38.24], [-4.71, 8.87, 38.24], [-6.8, 9.07, 37.42], [-6.15, 13.04, 37.42], [-4.82, 10.91, 37.08], [-5.46, 6.94, 37.08], [-4.1, 12.93, 36.26], [-6.9, 11.11, 36.26], [-6.26, 8.27, 35.3], [-3.45, 10.1, 35.31], [-5.54, 10.29, 34.5], [-9.51, 9.67, 34.5], [-3.56, 12.14, 34.18], [-4.21, 8.18, 34.15], [-7.49, 9.57, 33.36], [-5.63, 12.33, 33.37], [-5.1, 9.46, 32.35], [-2.29, 11.27, 32.3], [-4.4, 11.51, 31.56], [-8.33, 10.86, 31.65], [-7.07, 8.7, 31.33], [-3.07, 9.32, 31.33], [-6.33, 10.75, 30.57], [-4.57, 13.64, 30.49], [-8.83, 12.75, 43.91], [-5.93, 14.47, 43.91], [-8.03, 14.73, 43.16], [-12.03, 14.11, 43.16], [-10.7, 11.92, 42.91], [-6.76, 12.6, 42.91], [-10.0, 13.97, 42.13], [-8.17, 16.76, 42.13], [-7.58, 13.87, 41.13], [-9.43, 11.1, 41.13], [-6.9, 15.91, 40.31], [-10.85, 15.24, 40.32], [-9.51, 13.14, 39.99], [-5.54, 13.78, 39.99], [-8.81, 15.16, 39.17], [-11.6, 13.34, 39.17], [-6.35, 15.12, 38.24], [-8.18, 12.33, 38.24], [-10.26, 12.53, 37.42], [-9.61, 16.5, 37.42], [-8.28, 14.37, 37.08], [-8.92, 10.4, 37.08], [-7.57, 16.39, 36.26], [-10.36, 14.57, 36.26], [-9.72, 11.76, 35.32], [-6.92, 13.57, 35.31], [-9.01, 13.78, 34.51], [-12.98, 13.15, 34.54], [-7.01, 15.64, 34.17], [-7.67, 11.66, 34.17], [-10.96, 13.06, 33.37], [-9.09, 15.83, 33.38], [-8.55, 12.97, 32.37], [-5.74, 14.74, 32.38], [-7.81, 15.0, 31.59], [-11.73, 14.37, 31.57], [-10.5, 12.17, 31.39], [-6.53, 12.81, 31.37], [-9.66, 14.17, 30.47], [-7.94, 17.04, 30.56], [1.55, 2.37, 43.91], [-9.39, 17.93, 43.91], [2.36, 4.35, 43.16], [-1.64, 3.73, 43.16], [-0.32, 1.54, 42.91], [-10.22, 16.06, 42.91], [0.38, 3.58, 42.13], [2.21, 6.37, 42.13], [2.81, 3.48, 41.13], [-12.89, 14.56, 41.13], [3.49, 5.52, 40.31], [-0.47, 4.86, 40.32], [0.87, 2.76, 39.99], [-9.0, 17.24, 39.99], [1.58, 4.77, 39.17], [-1.21, 2.95, 39.17], [4.03, 4.74, 38.24], [-11.64, 15.79, 38.24], [0.13, 2.15, 37.42], [0.77, 6.11, 37.42], [2.11, 3.98, 37.08], [-12.38, 13.86, 37.08], [2.82, 6.01, 36.26], [0.02, 4.19, 36.26], [0.66, 1.39, 35.32], [-10.39, 17.05, 35.32], [1.37, 3.39, 34.49], [-2.58, 2.75, 34.5], [3.38, 5.25, 34.16], [-11.14, 15.13, 34.16], [-0.55, 2.65, 33.28], [1.31, 5.43, 33.36], [1.88, 2.64, 32.35], [-9.16, 18.27, 32.4], [2.61, 4.65, 31.54], [-1.31, 3.98, 31.54], [-0.02, 1.86, 31.17], [-9.93, 16.29, 31.35], [0.78, 3.91, 30.36], [2.41, 6.73, 30.54], [-1.91, 5.83, 43.91], [1.0, 7.54, 43.91], [-1.11, 7.81, 43.16], [-5.1, 7.19, 43.16], [-3.78, 5.0, 42.91], [0.16, 5.67, 42.91], [-3.08, 7.04, 42.13], [-1.25, 9.83, 42.13], [-0.65, 6.94, 41.13], [-2.51, 4.18, 41.13], [0.03, 8.98, 40.31], [-3.93, 8.32, 40.32], [-2.59, 6.22, 39.99], [1.38, 6.86, 39.99], [-1.88, 8.24, 39.17], [-4.67, 6.41, 39.17], [0.57, 8.2, 38.24], [-1.25, 5.4, 38.24], [-3.33, 5.61, 37.42], [-2.69, 9.57, 37.42], [-1.35, 7.45, 37.08], [-2.0, 3.48, 37.08], [-0.64, 9.47, 36.26], [-3.44, 7.65, 36.26], [-2.8, 4.82, 35.31], [0.01, 6.64, 35.31], [-2.09, 6.83, 34.5], [-6.05, 6.2, 34.44], [-0.1, 8.69, 34.18], [-0.74, 4.73, 34.14], [-4.03, 6.1, 33.27], [-2.18, 8.87, 33.35], [-1.6, 6.06, 32.36], [1.21, 7.9, 32.39], [-0.89, 8.08, 31.61], [-4.86, 7.36, 31.48], [-3.52, 5.28, 31.19], [0.46, 5.93, 31.37], [-2.69, 7.28, 30.43], [-1.09, 10.05, 30.41]], "largest_force_eV_per_A": 0.023}, "notes_on_the_results": {"warnings": ["CdTe's bare levels, and so the dipole, are those of its partly filled plane, and may be far from a real surface's. So may the line-up, where the crystals hardly bond.", "The joined cell has rearranged, moving an atom of Cd in CdTe by 2.0 Å, and another search could end elsewhere."]}, "run_times": ["structure search with the learned potential PET-MAD and D3 (244 atoms): 533 s on 16 vCPUs (AMD EPYC).", "r²SCAN+rVV10 potentials and edges of a bulk crystal in our DFT code (2 atoms): 4 s on 16 vCPUs (AMD EPYC).", "HSE06 band edges of a bulk crystal in our DFT code (2 atoms): 9 s on 16 vCPUs (AMD EPYC).", "r²SCAN+rVV10 relaxation of a slab in our DFT code, 2 runs (244 atoms): 1,316 to 1,571 s each on 60 vCPUs (Intel Xeon).", "r²SCAN+rVV10 single point of a slab in our DFT code, 2 runs (244 atoms): 545 to 819 s each on 60 vCPUs (AMD EPYC, Intel Xeon).", "r²SCAN+rVV10 relaxation of a slab in our DFT code, 3 runs (84 to 160 atoms): 194 to 375 s each on 16 vCPUs (AMD EPYC).", "r²SCAN+rVV10 single point of a slab in our DFT code, 3 runs (84 to 160 atoms): 187 to 315 s each on 16 vCPUs (AMD EPYC)."]}